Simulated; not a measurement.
{"formula": "SrAg2P4O12", "space_group": "P4/nbm", "property": "Bader charges", "method": {"name": "r²SCAN, with Bader's analysis of the density", "program": "our DFT code", "known_error": "In our tests on over 100 crystals, our DFT code's and VASP's mean charges of an element differed by 0.01 e in the median, and by about 0.3 e at most, in perchlorates, where our DFT code's match a calculation with all the electrons."}, "notes": ["Sites are numbered by element in the order of the structure's list, and are given only where an element's atoms differ by 0.05 e or more.", "A Bader charge is not an oxidation state: in a salt it's usually smaller, and in an alloy it also counts how the atoms share the space.", "Our own script averages the atoms' charges, and gives any maximum of the density on a bond between two like atoms of a non-metal or metalloid to those atoms.", "The remaining notes are on the crystal's structure and ground state.", "r²SCAN puts Cu's and Ag's filled d levels too high, so such a compound's gap is typically 0.8 to 1.5 eV too narrow, and can close."], "values": {"mean_charges_e": {"Ag": 0.76, "Sr": 1.73, "P": 3.86, "O": -1.56}, "charges_of_unlike_sites_e": {"O1": -1.61, "O2": -1.53}, "mean_basin_volumes_Å3": {"Ag": 19.1, "Sr": 16.3, "P": 2.9, "O": 15.1}}, "structure": {"origin_choice": 2, "cell": {"a": 9.918, "c": 5.122}, "sites": [["Ag", "4e", 0, 0, 0], ["Sr", "2a", 0.25, 0.25, 0], ["P", "8l", 0.5374, 0.25, 0.5], ["O", "8m", 0.1397, 0.8603, 0.3799], ["O", "16n", 0.0378, 0.1929, 0.2744]], "relaxed_in": "r²SCAN", "starting_structure": "a guess, made by putting other elements into another crystal's structure, and relaxing or resizing it with learned potentials"}, "ground_state": {"method": "r²SCAN", "program": "our DFT code", "energy_above_hull_meV_per_atom": 0, "magnetic_order": "none"}, "run_times": {"this_property": ["Our DFT code, r²SCAN single point with Bader charges (38 atoms, 72 k-points): 27 s on 16 vCPUs (AMD EPYC)."]}}